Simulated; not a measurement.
{"property": "segregation of a dopant, solute or vacancy to a planar fault", "host": "Si", "host_structure": "diamond-cubic", "fault": "coherent twin boundary on (1 1 1)", "guest": "Sc on a site of Si, at a charge of −1", "series": ["Guests on sites of Si at the coherent twin boundary on (1 1 1) in diamond-cubic Si"], "definition": "A segregation energy is that of the cell with the guest at a site, less that with it at the reference, 8.2 Å from the fault's middle. A negative one means that the fault binds the guest. The cell has a uniform background of opposite charge, and no free carriers. The record is for this charge alone, which needn't be the stable one.", "method": "r²SCAN in VASP 6.6.1, with plane waves and PAW, in a fixed periodic cell of 288 sites, in which the faults lie 19 Å apart and the guest 13.3 Å from its images. The learned potential PET-MAD, which knows no charge, relaxed 24 starts, with the guest or its neighbours pushed off each site. r²SCAN relaxed every atom, from each ideal site and from a form off it, and from six pushes of the guest or a neighbour, shaken and without symmetry. It took the PAW files Si and Sc_sv, and our own optimiser moved the atoms. Any Bader charges are critic2's, on VASP's grid, and any moments are within the PAW spheres. The plane waves had a cutoff of 350 eV, with Gaussian smearing of 0.01 eV, and energies are taken to zero width. The k-mesh was 2×2×1, shifted off Γ. Each final structure was run with and without spin, unless it had closed shells and a gap of over 0.4 eV, and the lower state kept. HSE06 and PBEsol repeated the main sites as single points on r²SCAN's structures, at 350 and 350 eV. The structures were scaled by 0.999 for PBEsol, which brings the pure host to that functional's own volume. HSE06 began from r²SCAN's spin, at the one k-point (¼, ¼, ¼) and with a coarser grid for the orbitals, and its energies add r²SCAN's change from those to its own mesh and grid. There is no spin–orbit coupling, and no vibration or temperature. Neighbours are listed out to 2.87 Å, or to 1.22 times the nearest one's distance if that is more. The clean fault's and the perfect crystal's values are from smaller cells, with their own meshes and cutoffs. VASP's warning BRMIX is harmless where it comes from starting a charged cell with neutral atoms' densities.", "known_errors": "No segregation energy has been checked against a measurement. Wider or longer cells moved ten guests' energies by 0.003 eV (3%) on average, and at most by 0.019. A search with about three times the starts, and harder shakes, changed one of 32 cases drawn at random by over 0.01 eV: an interstitial H, by 0.08. None of those guests had a lone pair. Any checks and tests that are quoted were made in another program, our DFT code, on like cells. On 33 cases in semiconductors, the two programs' segregation energies differed on average by 0.005 eV (2%) in r²SCAN and 0.004 (2%) in HSE06, and at most by 0.04 of 1.5 eV.", "doubts": ["Some of these results are doubtful; see the notes after them."], "segregation_energy_on_the_site_nearest_the_fault's_middle_eV": {"r2SCAN": -0.037, "HSE06": -0.043, "PBEsol": -0.028}, "lowest_site_near_the_fault": {"height_ang": -1.97}, "sites": [{"height_ang": -1.19, "segregation_energy_eV": {"r2SCAN": -0.037, "HSE06": -0.043, "PBEsol": -0.028}, "r2SCAN": {"without_the_guest": {"stacking": "hexagonal", "neighbours_ang": "3 Si at 2.356, 1 Si at 2.374"}, "neighbours_ang": "4 Si at 2.598", "move_off_the_site_ang": 0.05, "bader_charge_e": 1.5, "gap_on_a_mesh_that_misses_the_band_edges_eV": 0.63}}, {"height_ang": -1.97, "r2SCAN": {"without_the_guest": {"stacking": "cubic", "neighbours_ang": "4 Si at 2.356"}, "neighbours_ang": "3 Si at 2.551, 1 Si at 2.887, 1 Si at 2.941", "move_off_the_site_ang": 0.91, "bader_charge_e": 1.4, "gap_on_a_mesh_that_misses_the_band_edges_eV": 0.54}}, {"height_ang": -4.33, "segregation_energy_eV": {"r2SCAN": 0.013}, "r2SCAN": {"without_the_guest": {"stacking": "cubic", "neighbours_ang": "4 Si at 2.355"}, "neighbours_ang": "4 Si at 2.591", "move_off_the_site_ang": 0.02, "bader_charge_e": 1.5, "gap_on_a_mesh_that_misses_the_band_edges_eV": 0.64}}, {"height_ang": -5.11, "segregation_energy_eV": {"r2SCAN": 0.018}, "r2SCAN": {"without_the_guest": {"stacking": "cubic", "neighbours_ang": "4 Si at 2.355"}, "neighbours_ang": "3 Si at 2.593, 1 Si at 2.598", "move_off_the_site_ang": 0.03, "bader_charge_e": 1.5, "gap_on_a_mesh_that_misses_the_band_edges_eV": 0.63}}, {"height_ang": -7.47, "segregation_energy_eV": {"r2SCAN": 0.001}, "r2SCAN": {"without_the_guest": {"stacking": "cubic", "neighbours_ang": "4 Si at 2.355"}, "neighbours_ang": "4 Si at 2.594", "move_off_the_site_ang": 0.02, "bader_charge_e": 1.5, "gap_on_a_mesh_that_misses_the_band_edges_eV": 0.65}}, {"height_ang": 8.25, "role": "the reference", "stands_at_eV": 0.0, "r2SCAN": {"without_the_guest": {"stacking": "cubic", "neighbours_ang": "4 Si at 2.355"}, "neighbours_ang": "4 Si at 2.595", "move_off_the_site_ang": 0.03, "bader_charge_e": 1.5, "gap_on_a_mesh_that_misses_the_band_edges_eV": 0.65}}], "clean_fault_r2SCAN": {"energy_mJ_per_m2": 19.0, "expansion_along_the_normal_ang": 0.017, "volume_for_each_site_ang3": 20.14}, "perfect_crystal_r2SCAN": {"space_group": "Fd-3m (227)", "unstrained_cell_to_which_the_indices_refer": {"a_ang": 5.44, "b_ang": 5.44, "c_ang": 5.44, "alpha": 90.0, "beta": 90.0, "gamma": 90.0}, "bulk_modulus_at_fixed_shape_and_sites_GPa": 98, "unstrained_gap_on_its_own_denser_mesh_eV": 0.78}, "structures_r2SCAN": {"about": "The atoms are those nearest the guest, in Å from it, with z along the fault's normal.", "cell_ang": [[11.54, -6.663, 0.0], [0.0, 13.325, 0.0], [0.0, 0.0, 37.723]], "at_a_height_of_-1.19_ang": ["Sc 0.000 0.000 0.000", "Si 2.103 1.212 -0.925", "Si -0.002 -0.003 2.597", "Si -0.002 -2.428 -0.923", "Si -2.104 1.211 -0.924", "Si 1.945 1.121 3.170", "Si -1.949 1.122 3.169", "Si -0.002 -2.252 3.170", "Si 1.956 3.362 -0.060", "Si 3.891 0.010 -0.060", "Si -1.960 3.362 -0.061", "Si 1.933 -3.381 -0.060", "Si -3.894 0.010 -0.060", "Si -1.937 -3.380 -0.060", "Si 1.958 1.128 -3.239", "Si -1.960 1.128 -3.238", "Si -0.001 -2.264 -3.238"], "at_the_reference": ["Sc 0.000 0.000 0.000", "Si 2.108 1.215 -0.901", "Si 0.001 -2.433 -0.901", "Si -2.107 1.215 -0.902", "Si 0.001 -0.002 2.598", "Si -1.945 -1.125 3.166", "Si 0.001 2.245 3.167", "Si 1.947 -1.125 3.167", "Si -1.954 3.365 -0.039", "Si 1.956 3.364 -0.039", "Si -3.892 0.008 -0.039", "Si 3.893 0.009 -0.039", "Si -1.936 -3.377 -0.039", "Si 1.939 -3.378 -0.039", "Si -1.956 1.129 -3.215", "Si 1.958 1.129 -3.216", "Si 0.001 -2.261 -3.215"]}, "notes_on_the_results": {"doubts": ["The lowest form found isn't the same at every site, so a lower one may have been missed at some.", "Every method takes the structures that r²SCAN prefers. At one or more sites, HSE06 probably prefers another form, so from its own lowest structures its energies would differ."]}, "run_times": ["r²SCAN relaxation of the perfect crystal, in VASP (2 atoms): 40 s on 16 vCPUs (AMD EPYC).", "r²SCAN relaxation of a fault, with single points of it and of the perfect crystal, in VASP (24 atoms): 175 s on 32 vCPUs (Intel Xeon).", "a search of a guest's sites and forms on the learned potential PET-MAD (288 atoms): 191 s on 16 vCPUs (AMD EPYC).", "r²SCAN runs of the wide cell without a guest, in VASP, 2 runs (288 atoms): 915 to 2,987 s each on 32 vCPUs (AMD EPYC).", "r²SCAN relaxation and single point of a guest at one site, in VASP, 48 runs (288 atoms): 3,160 to 36,302 s each on 32 vCPUs (AMD EPYC, Intel Xeon).", "HSE06 single points on r²SCAN's structures, in VASP, 3 runs (288 atoms): 2,906 to 3,579 s each on 32 vCPUs (AMD EPYC).", "PBEsol search for the perfect crystal's volume, in VASP (2 atoms): 10 s on 16 vCPUs (Intel Xeon).", "PBEsol single points on r²SCAN's structures, in VASP, 3 runs (288 atoms): 2,189 to 2,367 s each on 32 vCPUs (AMD EPYC, Intel Xeon)."]}